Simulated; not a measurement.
{"material": "A monolayer of AgGaP₂Se₆, of CuInP₂S₆'s type, with 180° walls", "method": "Plane-wave PAW DFT in VASP, with static nuclei and no spin or spin–orbit coupling, for a free-standing layer. The layer's type of structure is assumed, and it may never have been made in that form. The FFT grids are set by hand, so that compared runs share them, and VASP warns wherever one is under its accurate size.", "definitions": "The cell is hexagonal, with 10 atoms. The polar shift is the height of the mobile ion (Cu or Ag) over the middle of the chalcogens' two planes.", "known_errors": ["These walls weren't checked against measurements. Their energy follows the depth of the polar well, which differs widely between the methods."], "notes_on_the_results": {"doubts": ["No result for r²SCAN+rVV10: The layer has no polar well, and so no wall.", "No result for PBEsol: The layer has no polar well, and so no wall.", "No result for LDA: The layer has no polar well, and so no wall."]}, "run_times": ["r²SCAN+rVV10 relaxation in VASP, 4 runs (10 atoms): 177 to 2,051 s each on 16 vCPUs (AMD EPYC).", "PBEsol relaxation in VASP, 2 runs (10 atoms): 167 to 1,567 s each on 8 vCPUs (AMD EPYC).", "LDA relaxation in VASP, 2 runs (10 atoms): 66 to 1,445 s each on 8 vCPUs (AMD EPYC)."]}